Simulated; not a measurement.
{"series": "Ideal strengths of wurtzite SiC", "what_changes": "the load", "about": "These values are gathered from the members' own records, and the series may have further members that aren't given here. A pair of members is compared in the methods that have both. The methods disagree on it if two put it in opposite orders, each by more than any stated margin, and it's otherwise too close to tell if one is within that margin. Signs are counted likewise. A percentage is null where the mean size is within the margin. Agreement between methods doesn't show that they're right.", "quantities": [{"quantity": "the peak stress, in GPa", "methods_and_checks": [{"for": ["tension along [0 0 0 1]", "tension along [1 0 -1 0]", "tension along [2 -1 -1 0]"], "about": "The ideal strength is the first peak of the true stress against the engineering strain, along a path that keeps the cell's periodicity and the symmetry that the load leaves. It is an upper bound for a crystal with no defects, and real ones usually fail far below it. Each functional followed its own path in VASP 6.6.1 (a patched build), but any value of HSE06's is an estimate from a single point. On the cases calculated so far, the main method missed its check against published measurements, most of them taken from abstracts or at second hand: the limit in tension should be at least the strength of the best whiskers, nanowires and sheets, and was 2.4 times that at the median of 31 axes. But it was over 10% below in 5, mostly fcc metals along [1 1 0], whose measurements are themselves doubtful. Over all, the order was right in 84% of the pairs whose measurements differ by over 30%."}, {"for": ["shear on (0 0 0 1) along [1 -1 0 0]", "shear on (0 0 0 1) along [2 -1 -1 0]", "shear on (1 0 -1 0) along [-1 2 -1 0]"], "about": "The ideal strength is the first peak of the true stress against the engineering strain, along a path that keeps the cell's periodicity and the symmetry that the load leaves. It is an upper bound for a crystal with no defects, and real ones usually fail far below it. Each functional followed its own path in VASP 6.6.1 (a patched build), but any value of HSE06's is an estimate from a single point. On the cases calculated so far, the main method missed its check against published measurements, most of them taken from abstracts or at second hand: a crystal's lowest limit in shear differed from the stress at an indenter's first pop-in by 38% (1.9 GPa) at the median of 22 crystals, and was the higher in 12, and the order was right in 83% of the pairs whose measurements differ by over 30%."}], "members": [{"member": "tension along [0 0 0 1]", "r2SCAN": 48.2, "PBEsol": 48.2, "RPBE": 42.9, "HSE06": 51.1}, {"member": "tension along [1 0 -1 0]", "r2SCAN": 55.4, "PBEsol": 54.6, "RPBE": 49.3, "HSE06": 58.2}, {"member": "tension along [2 -1 -1 0]", "r2SCAN": 62.3, "PBEsol": 58.1, "RPBE": 55.4, "HSE06": 64.5}, {"member": "shear on (0 0 0 1) along [1 -1 0 0]", "r2SCAN": 36.7, "PBEsol": 31.8, "RPBE": 32.2, "HSE06": 36.4}, {"member": "shear on (0 0 0 1) along [2 -1 -1 0]", "r2SCAN": 35.7, "PBEsol": 30.6, "RPBE": 31.2, "HSE06": 35.1}, {"member": "shear on (1 0 -1 0) along [-1 2 -1 0]", "r2SCAN": 40.0, "PBEsol": 33.9, "RPBE": 34.8, "HSE06": 39.7}], "agreement": {"margin": 0.2, "all methods": {"on_each_member's_sign": {"agree": 6, "disagree": 0}, "on_each_pair's_order": {"agree": 15, "disagree": 0}}, "PBEsol against r2SCAN": {"on_each_member's_sign": {"agree": 6, "disagree": 0}, "on_each_pair's_order": {"agree": 15, "disagree": 0}, "mean_difference": -3.52, "mean_absolute_difference_as_percent_of_the_mean_size": 7.6, "mean_absolute_difference_in_changes_between_members_as_percent_of_their_mean_size": 22.4}, "RPBE against r2SCAN": {"on_each_member's_sign": {"agree": 6, "disagree": 0}, "on_each_pair's_order": {"agree": 15, "disagree": 0}, "mean_difference": -5.42, "mean_absolute_difference_as_percent_of_the_mean_size": 11.7, "mean_absolute_difference_in_changes_between_members_as_percent_of_their_mean_size": 8.6}, "HSE06 against r2SCAN": {"on_each_member's_sign": {"agree": 6, "disagree": 0}, "on_each_pair's_order": {"agree": 15, "disagree": 0}, "mean_difference": 1.12, "mean_absolute_difference_as_percent_of_the_mean_size": 3.3, "mean_absolute_difference_in_changes_between_members_as_percent_of_their_mean_size": 14.9}}}, {"quantity": "the strain at the peak, in per cent", "methods_and_checks": [{"for": ["tension along [0 0 0 1]", "tension along [1 0 -1 0]", "tension along [2 -1 -1 0]"], "about": "The ideal strength is the first peak of the true stress against the engineering strain, along a path that keeps the cell's periodicity and the symmetry that the load leaves. It is an upper bound for a crystal with no defects, and real ones usually fail far below it. Each functional followed its own path in VASP 6.6.1 (a patched build), but any value of HSE06's is an estimate from a single point. On the cases calculated so far, the main method missed its check against published measurements, most of them taken from abstracts or at second hand: the limit in tension should be at least the strength of the best whiskers, nanowires and sheets, and was 2.4 times that at the median of 31 axes. But it was over 10% below in 5, mostly fcc metals along [1 1 0], whose measurements are themselves doubtful. Over all, the order was right in 84% of the pairs whose measurements differ by over 30%."}, {"for": ["shear on (0 0 0 1) along [1 -1 0 0]", "shear on (0 0 0 1) along [2 -1 -1 0]", "shear on (1 0 -1 0) along [-1 2 -1 0]"], "about": "The ideal strength is the first peak of the true stress against the engineering strain, along a path that keeps the cell's periodicity and the symmetry that the load leaves. It is an upper bound for a crystal with no defects, and real ones usually fail far below it. Each functional followed its own path in VASP 6.6.1 (a patched build), but any value of HSE06's is an estimate from a single point. On the cases calculated so far, the main method missed its check against published measurements, most of them taken from abstracts or at second hand: a crystal's lowest limit in shear differed from the stress at an indenter's first pop-in by 38% (1.9 GPa) at the median of 22 crystals, and was the higher in 12, and the order was right in 83% of the pairs whose measurements differ by over 30%."}], "members": [{"member": "tension along [0 0 0 1]", "r2SCAN": 15.0, "PBEsol": 15.0, "RPBE": 15.0}, {"member": "tension along [1 0 -1 0]", "r2SCAN": 17.5, "PBEsol": 18.6, "RPBE": 17.5}, {"member": "tension along [2 -1 -1 0]", "r2SCAN": 27.5, "PBEsol": 27.5, "RPBE": 27.5}, {"member": "shear on (0 0 0 1) along [1 -1 0 0]", "r2SCAN": 31.5, "PBEsol": 31.5, "RPBE": 31.5}, {"member": "shear on (0 0 0 1) along [2 -1 -1 0]", "r2SCAN": 31.5, "PBEsol": 31.5, "RPBE": 31.5}, {"member": "shear on (1 0 -1 0) along [-1 2 -1 0]", "r2SCAN": 28.0, "PBEsol": 26.2, "RPBE": 28.0}], "agreement": {"margin": 2.0, "all methods": {"on_each_member's_sign": {"agree": 6, "disagree": 0}, "on_each_pair's_order": {"agree": 13, "disagree": 0, "too_close_to_tell": 2}}, "PBEsol against r2SCAN": {"on_each_member's_sign": {"agree": 6, "disagree": 0}, "on_each_pair's_order": {"agree": 13, "disagree": 0, "too_close_to_tell": 2}, "mean_difference": -0.117, "mean_absolute_difference_as_percent_of_the_mean_size": 1.9, "mean_absolute_difference_in_changes_between_members_as_percent_of_their_mean_size": 11.6}, "RPBE against r2SCAN": {"on_each_member's_sign": {"agree": 6, "disagree": 0}, "on_each_pair's_order": {"agree": 13, "disagree": 0, "too_close_to_tell": 2}, "mean_difference": 0.0, "mean_absolute_difference_as_percent_of_the_mean_size": 0.0, "mean_absolute_difference_in_changes_between_members_as_percent_of_their_mean_size": 0.0}}}]}